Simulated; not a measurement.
{"formula": "Ra2Mn3Bi2O2", "space_group": "I4/mmm", "property": "band gap", "method": {"name": "HSE06, without phonons or spin–orbit coupling", "program": "dft", "known_error": "In our tests on 44 magnetic insulators of 3d metals, HSE06 missed the measured gap, mostly an edge of absorption, by 0.7 eV on average, and was usually too wide."}, "notes": ["Whether the gap is direct is judged in the zone of the magnetic cell, which is twice as large as the crystal's primitive cell and folds its bands.", "Spin–orbit coupling, which is left out, may narrow or close this gap.", "In our tests on 266 insulators with bismuth, it took 0.45 eV off the gap in the median, and up to 1.7.", "HSE06 can hold up moments and open a false gap in a compound that is really a metal, as many with one d electron or a mixed valence are.", "HSE06 with spin–orbit coupling isn't set up here for magnets.", "The remaining notes are on the crystal's structure and ground state.", "Nearly all the compounds of Ra from which the hull is built are copies of like elements' compounds, so a missing competing phase is likelier than usual.", "r²SCAN can give a metal moments that are too large, or that the real one lacks, and can choose the wrong order.", "r²SCAN's large moments on Mn made several metals' volumes over 5% too large in our tests."], "caution": "The crystal's structure or ground state is in some doubt; see the notes after the results.", "structure": {"cell": {"a": 4.431, "c": 22.046}, "sites": [["Ra", "4e", 0, 0, 0.4185], ["Mn", "2a", 0, 0, 0], ["Mn", "4d", 0, 0.5, 0.25], ["Bi", "4e", 0, 0, 0.1711], ["O", "4c", 0, 0.5, 0]], "relaxed_in": "r²SCAN", "starting_structure": "a guess, made by putting other elements into a known structure and scaling its cell"}, "values": {"band_gap_eV": 0.94, "gap_type": "direct", "least_direct_gap_eV": 0.94, "band_gap_with_spin_orbit_eV": null}, "ground_state": {"method": "r²SCAN", "program": "dft", "energy_above_hull_meV_per_atom": 54, "band_gap_eV": 0.0, "band_gap_with_spin_orbit_eV": 0.0, "magnetic_order": "antiferromagnetic"}, "notes_on_the_results": {"notes": ["The structure was relaxed as a metal's, since r²SCAN leaves it no gap.", "The remaining notes are on the crystal's structure and ground state.", "The ground state's bands, in r²SCAN, touch or overlap only slightly, and that functional can close a real gap."]}, "run_times": {"this_property": ["HSE06 single point with band energies, 3 runs (18 atoms, 18 k-points, spin-polarised): from 43 s (bands at 2 k-points) to 68 s (bands at 5 k-points) on 32 vCPUs (Intel Xeon), summing to 3.0 min.", "PBEsol+U single point, 2 runs (18 atoms, 12 k-points, spin-polarised): 41 to 45 s each on 4 vCPUs (Intel Xeon).", "PBEsol+U search for the lowest filling of the orbitals (18 atoms, 12 k-points, spin-polarised, light settings): 27 s on 4 vCPUs (Intel Xeon).", "Together these used 1.7 vCPU-hours."]}}